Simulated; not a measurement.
{"series": "Pairs of As on a site of Si with a defect on a site of C in 4H-SiC, at the charge +3", "what_changes": "the partner", "about": "These values are gathered from the members' own records, and the series may have further members that aren't given here. A pair of members is compared in the methods that have both. The methods disagree on it if two put it in opposite orders, each by more than any stated margin, and it's otherwise too close to tell if one is within that margin. Signs are counted likewise. A percentage is null where the mean size is within the margin. Agreement between methods doesn't show that they're right.", "quantities": [{"quantity": "the relaxation volume with the Fermi level tied to the conduction band's edge, in Å³", "methods_and_checks": ["Plane-wave PAW DFT, from supercells' stresses, with each method on its own lattice. Against measurements, and as a share of their mean size, HSE06 missed the volumes of 12 dopants in Si, Ge, GaAs and diamond by 20% on average, the pressure shifts of 16 levels in Si, Ge, GaAs and InP by 19%, and the traceless dipoles of 6 defects in Si and diamond by 26%, with every clear sign right. Most of those levels' shifts are largely the band's own. No other host was checked, and so no oxide or nitride."], "members": [{"member": "O on a site of C", "note": "In the search this pair lay above its separated parts at every Fermi level, so it isn't bound, and would last only while they can't move.", "HSE06": 2.8, "DD-r²SCAN": 3.1, "r²SCAN": 3.5}, {"member": "S on a site of C", "note": "In the search this pair lay above its separated parts at every Fermi level, so it isn't bound, and would last only while they can't move.", "HSE06": 12.8, "DD-r²SCAN": 13.2, "r²SCAN": 13.4}], "agreement": {"margin": 0.7, "all methods": {"on_each_member's_sign": {"agree": 2, "disagree": 0}, "on_each_pair's_order": {"agree": 1, "disagree": 0}}, "DD-r²SCAN against HSE06": {"on_each_member's_sign": {"agree": 2, "disagree": 0}, "on_each_pair's_order": {"agree": 1, "disagree": 0}, "mean_difference": 0.35, "mean_absolute_difference_as_percent_of_the_mean_size": 4.5, "mean_absolute_difference_in_changes_between_members_as_percent_of_their_mean_size": 1.0}, "r²SCAN against HSE06": {"on_each_member's_sign": {"agree": 2, "disagree": 0}, "on_each_pair's_order": {"agree": 1, "disagree": 0}, "mean_difference": 0.65, "mean_absolute_difference_as_percent_of_the_mean_size": 8.3, "mean_absolute_difference_in_changes_between_members_as_percent_of_their_mean_size": 1.0}}}]}